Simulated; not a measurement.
{"formula": "HfIrIn", "space_group": "P-62m", "property": "Bader charges", "method": {"name": "r²SCAN, with Bader's analysis of the density", "program": "our DFT code", "known_error": "In our tests on over 100 crystals, our DFT code's and VASP's mean charges of an element differed by 0.01 e in the median, and by about 0.3 e at most, in perchlorates, where our DFT code's match a calculation with all the electrons."}, "notes": ["Sites are numbered by element in the order of the structure's list, and are given only where an element's atoms differ by 0.05 e or more.", "A Bader charge is not an oxidation state: in a salt it's usually smaller, and in an alloy it also counts how the atoms share the space.", "Our own script averages the atoms' charges, and gives any maximum of the density on a bond between two like atoms of a non-metal or metalloid to those atoms.", "Electrons between the atoms, as in an electride, count as an atom's unless the density has a maximum there.", "The values leave out spin–orbit coupling."], "caution": "The crystal's structure or ground state is in some doubt; see the notes after the results.", "structure": {"cell": {"a": 7.668, "c": 3.272}, "sites": [["Hf", "3f", 0.3883, 0, 0], ["Ir", "1a", 0, 0, 0], ["Ir", "2d", "1/3", "2/3", 0.5], ["In", "3g", 0.7201, 0, 0.5]], "relaxed_in": "r²SCAN", "starting_structure": "a guess, made by putting other elements into a known structure and scaling its cell"}, "values": {"mean_charges_e": {"Hf": 1.69, "Ir": -1.85, "In": 0.16}, "charges_of_unlike_sites_e": {"Ir1": -1.58, "Ir2": -1.99}, "mean_basin_volumes_Å3": {"Hf": 13.8, "Ir": 24.0, "In": 17.7}}, "ground_state": {"method": "r²SCAN", "program": "our DFT code", "energy_above_hull_meV_per_atom": 38, "magnetic_order": "ferromagnetic", "kind_of_order_is_decided_in_this_method": false}, "notes_on_the_results": {"notes": ["The remaining notes are on the crystal's structure and ground state.", "The crystal's relaxation moved far from the starting structure.", "The magnetic order is undecided, since the lowest states are too close to rank with confidence. DFT often gives a metal weak moments that the real one lacks, so this one's may not be real.", "Spin–orbit coupling takes the ground state's density of states at the Fermi level from 0.31 to 0.23 per eV per atom.", "Spin–orbit coupling takes the ground state's largest spin moment from 0.20 to 0.11 μB."]}, "run_times": {"this_property": ["Our DFT code, r²SCAN single point with Bader charges (9 atoms, 720 k-points, spin-polarised): 2.9 min on 4 vCPUs (AMD EPYC)."]}}